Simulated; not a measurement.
{"material": "Fd-3m Y₂Ti₂O₇(110) on Fm-3m GeTe(110)", "family": "junctions of semiconductors and insulators", "design": {"substrate": "GeTe Fm-3m", "film": "Y2Ti2O7", "fit": 1}, "method": "One abrupt interface between two stoichiometric slabs in vacuum, at 0 K, with the film strained to the substrate. Indices are on the axes of each space group's standard setting. Each crystal was relaxed beforehand in r²SCAN+rVV10 in VASP. The learned potential PET-MAD ranked its faces and endings, and with D3 chose the arrangement, and but for magnetic metals and some other magnets set the film's thinning and inner displacements and each slab's far face, which DFT holds as they are. r²SCAN+rVV10 in our DFT code (PAW, 480 eV, dipole correction) relaxed up to 6 Å on each side of the interface, and the same atoms of each slab alone, for up to three pairs of endings. The values are those of the pair with the highest work of separation less the cost of its two cuts, which is the potential's less what the bare slabs gain in DFT. Band edges are those of the unstrained bulk crystals in HSE06, plus any spin–orbit shift from r²SCAN in VASP, lined up by the atoms' potentials in each slab's middle, and followed to the interface along any field there.", "check_against_measurements": {"summary": "The valence offsets were compared with published measurements on 103 pairs, whatever face was measured, and the conduction offsets on 40, many of them derived from measured gaps. They were 0.91 and 0.93 eV off (root mean square). Half of the valence offsets were within 0.38 eV, but 19 missed by over 1 eV, and the worst by 3.9 eV. Sorted afterwards, those with a face that is said to be made neutral by a partly filled plane, or with a warning of a field, did no better than predicting no change, and those with a gap of over 6 eV were about 1.2 eV off. The work and the dipole are unchecked. About a fifth of the library was added after this comparison: most of its magnets, ordered alloys and semimetals, every crystal of over 24 atoms, and those with Pr, Nd or a noble gas.", "properties": {"valence offset": {"bar": "missed, with a mean error in a change of 0.92 eV, against a bar of 0.35 and 1.76 for predicting no change", "least_change_taken_as_resolved": "0.95 eV"}, "conduction offset": {"bar": "missed, with a mean error in a change of 0.70 eV, against a bar of 0.35 and 1.42 for predicting no change", "least_change_taken_as_resolved": "0.95 eV"}}}, "known_limit": "Our DFT code often warns that a k-mesh, which is shifted off Γ, lacks the crystal's symmetry. For 107 bulk crystals with that warning, the HSE06 gaps were within 0.1 eV of VASP's. Its effect on the slabs is untested.", "warnings": ["Spin–orbit coupling may close or invert GeTe's gap, which these edges don't allow for, so they may be out by a few tenths of an eV.", "Nothing tests how far the two crystals would react in time, or whether this interface could be grown. Other faces, endings or oxygen contents can give very different values."], "caution": "Some of these results are doubtful; see the notes after them.", "substrate": {"formula": "GeTe", "space_group": "Fm-3m", "lattice_lengths_A": [5.945, 5.945, 5.945], "face": "(110)", "cells_in_the_ending": 1, "outer_planes_before_relaxing": "GeTe, GeTe at 2.1 Å", "on_the_relaxed_bare_face": "each element's outermost atom lies at a depth of 0.0 Å for Te and 0.3 Å for Ge", "hse06_gap_eV": 0.28, "r2scan_rvv10_gap_without_spin_orbit_coupling_eV": 0.12, "spin_orbit_coupling_included": true, "bare_ionisation_energy_eV": 4.54, "bare_electron_affinity_eV": 4.26}, "film": {"formula": "Y2Ti2O7", "space_group": "Fd-3m", "lattice_lengths_A": [10.079, 10.079, 10.079], "face": "(110)", "cells_in_the_ending": 1, "outer_planes_before_relaxing": "O₂, YTi at 0.3 Å, O₂ at 0.6 Å, Y₂Ti₂O₆ at 2.1 Å (the cut goes through a plane of O₄, and leaves it partly filled, with O₂)", "on_the_relaxed_bare_face": "each element's outermost atom lies at a depth of 0.0 Å for O, 0.4 Å for Ti and 0.4 Å for Y", "note": "The lattice lengths are the unstrained crystal's, and the bare levels the strained film's.", "hse06_gap_eV": 4.5, "r2scan_rvv10_gap_without_spin_orbit_coupling_eV": 3.29, "spin_orbit_coupling_included": true, "bare_ionisation_energy_eV": 7.09, "bare_electron_affinity_eV": 2.59}, "fit": "1 cell of Y₂Ti₂O₇(110) on 3 of GeTe(110), with [1-10] along [1-1-2], in 75.0 Å² and 198 atoms; the film is strained by +2.2% and +2.2% in the plane and −1.4% along its normal", "values": {"valence_offset_eV": -3.79, "conduction_offset_eV": 0.43, "work_of_separation_J_per_m2": 0.5, "shortest_distance_across_A": 1.87, "interface_dipole_eV": -1.23, "alignment": "straddling (type I), with the lower conduction edge in GeTe and the higher valence edge in GeTe"}, "standard_errors": {}, "definitions": {"valence_offset_eV": "The film's valence edge less the substrate's.", "conduction_offset_eV": "The film's conduction edge less the substrate's.", "work_of_separation_J_per_m2": "The energy to part the interface into two relaxed slabs, with the film still strained.", "shortest_distance_across_A": "The shortest distance between an atom of the substrate and one of the film.", "interface_dipole_eV": "How far joining raises the film's levels against the substrate's, from where a common vacuum level puts them."}, "search": ["the learned potential PET-MAD, with D3's dispersion, relaxed 32 placings, and has a work of separation of 0.61 J/m² for this one", "GeTe ends, before relaxing and in one cell of its face, in GeTe, GeTe at 2.1 Å", "Y₂Ti₂O₇ ends, before relaxing and in one cell of its face, in O₂, YTi at 0.3 Å, O₂ at 0.6 Å, Y₂Ti₂O₆ at 2.1 Å (the cut goes through a plane of O₄, and leaves it partly filled, with O₂)"], "other_endings": [], "bonding": "shortest distance across 1.87 Å (O–Ge, the film's atom first); contacts within 1.17 times their covalent radii and 0.7 Å of both atoms' shortest: O–Ge 1.3 per nm² at 1.87 Å, Ti–Ge 1.3 per nm² at 2.93 Å, Y–Te 2.7 per nm² at 3.12–3.49 Å", "structure": {"cell_A": [[4.204, 5.945, 0.0], [-8.407, 5.945, 0.0], [0.0, 0.0, 60.48]], "symbols": "Ge Te Ge Te Ge Te Ge Te Ge Te Ge Te Ge Te Ge Te Ge Te Ge Te Ge Te Ge Te Ge Te Ge Te Ge Te Ge Te Ge Te Ge Te Ge Te Ge Te Ge Te Ge Te Ge Te Ge Te Ge Te Ge Te Ge Te Ge Te Ge Te Ge Te Ge Te Ge Te Ge Te O O Y Ti O O Y Y Ti Ti O O O O O O O O O O Y Y Ti Ti O O O O Y Y Ti Ti O O O O O O O O O O Y Y Ti Ti O O O O Y Y Ti Ti O O O O O O O O O O Y Y Ti Ti O O O O Y Y Ti Ti O O O O O O O O O O Y Y Ti Ti O O O O Y Y Ti Ti O O O O O O O O O O Y Y Ti Ti O O O O Y Y Ti Ti O O O O O O O O Y Ti O O", "substrate_atoms": 66, "positions_from_the_learned_potential_A": [[-4.2, 6.12, 8.14], [-4.2, 8.83, 7.85], [-2.1, 8.98, 9.74], [-2.1, 5.88, 9.98], [-4.2, 6.14, 12.26], [-4.2, 8.86, 12.18], [-2.1, 8.92, 14.21], [-2.1, 5.94, 14.21], [-4.2, 5.94, 16.32], [-4.2, 8.92, 16.32], [-2.1, 8.92, 18.42], [-2.1, 5.94, 18.42], [-4.2, 5.94, 20.52], [-4.2, 8.92, 20.52], [-2.1, 8.92, 22.62], [-2.1, 5.94, 22.62], [-4.07, 5.79, 24.71], [-4.17, 8.96, 24.6], [-2.03, 8.75, 27.04], [-2.18, 5.96, 26.86], [-4.2, 5.76, 28.73], [-4.24, 8.94, 28.85], [0.0, 0.17, 8.14], [0.0, 2.89, 7.85], [2.11, 3.04, 9.74], [-6.3, 5.88, 9.98], [0.0, 0.19, 12.26], [-0.0, 2.92, 12.18], [-6.31, 8.92, 14.21], [-6.31, 5.94, 14.21], [0.0, 0.0, 16.32], [0.0, 2.97, 16.32], [2.1, 2.97, 18.42], [-6.31, 5.94, 18.42], [0.0, 0.0, 20.52], [0.0, 2.97, 20.52], [2.1, 2.97, 22.62], [-6.31, 5.94, 22.62], [-4.2, 11.71, 24.61], [0.0, 3.01, 24.64], [-6.27, 8.84, 26.88], [-6.34, 5.97, 26.9], [-4.21, 11.64, 28.68], [0.11, 3.01, 28.71], [0.0, 6.12, 8.14], [0.0, 8.83, 7.85], [-2.1, 3.04, 9.74], [2.1, 5.88, 9.98], [0.0, 6.14, 12.26], [-0.0, 8.86, 12.18], [-2.1, 2.97, 14.21], [2.1, 5.94, 14.21], [0.0, 5.94, 16.32], [-0.0, 8.92, 16.32], [-2.1, 2.97, 18.42], [2.1, 5.94, 18.42], [0.0, 5.94, 20.52], [-0.0, 8.92, 20.52], [-2.1, 2.97, 22.62], [2.1, 5.94, 22.62], [0.01, 5.75, 24.6], [-4.2, 3.03, 24.69], [-2.19, 2.88, 27.03], [2.16, 6.0, 26.93], [0.38, 5.74, 29.42], [-4.19, 3.02, 28.99], [-4.85, 5.47, 52.62], [-3.08, 8.02, 52.63], [-0.64, 8.93, 52.28], [-3.15, 6.19, 52.29], [-1.05, 6.52, 52.1], [-2.73, 4.1, 52.11], [-3.95, 8.95, 50.66], [-6.02, 6.02, 50.65], [-0.03, 6.12, 50.6], [-2.02, 3.28, 50.6], [-1.75, 9.65, 50.65], [-5.97, 8.18, 50.68], [-0.34, 4.22, 50.67], [0.75, 7.9, 50.85], [-3.59, 6.5, 50.58], [-4.12, 11.34, 50.78], [-1.03, 6.61, 49.16], [1.53, 5.56, 49.47], [-0.98, 2.0, 49.5], [-2.83, 4.05, 49.17], [1.13, 3.17, 49.28], [-0.95, 9.09, 48.74], [-3.04, 6.12, 48.74], [3.46, 5.98, 49.25], [-4.85, 5.58, 48.57], [-7.35, 6.49, 48.6], [-4.83, 10.05, 48.6], [-3.15, 8.0, 48.57], [-1.84, 2.97, 47.15], [0.37, 6.04, 47.17], [-6.16, 6.16, 47.15], [-4.05, 9.1, 47.15], [0.23, 3.81, 47.26], [0.26, 8.25, 47.12], [-2.27, 10.02, 47.14], [-5.66, 7.97, 47.1], [2.68, 6.54, 47.2], [-2.28, 5.57, 47.17], [-7.36, 6.53, 45.73], [-4.87, 5.6, 45.73], [-3.16, 8.02, 45.73], [-4.88, 10.06, 45.73], [-0.86, 9.04, 45.41], [1.24, 3.09, 45.41], [3.34, 6.07, 45.41], [-2.96, 6.06, 45.41], [1.43, 5.6, 45.09], [-1.06, 6.53, 45.1], [-2.78, 4.11, 45.09], [-1.05, 2.07, 45.1], [-4.02, 9.04, 43.65], [-6.12, 6.06, 43.65], [0.19, 6.07, 43.65], [-1.92, 3.09, 43.65], [-1.94, 9.79, 43.65], [-6.1, 8.28, 43.65], [-0.2, 4.11, 43.65], [0.57, 8.02, 43.66], [-3.63, 6.53, 43.65], [-4.41, 11.54, 43.65], [-1.06, 6.53, 42.21], [1.44, 5.6, 42.21], [-1.05, 2.07, 42.22], [-2.78, 4.11, 42.21], [1.24, 3.09, 41.9], [-0.87, 9.04, 41.9], [-2.97, 6.07, 41.9], [3.34, 6.06, 41.9], [-4.87, 5.6, 41.58], [-7.36, 6.53, 41.58], [-4.88, 10.06, 41.58], [-3.16, 8.02, 41.58], [-1.92, 3.09, 40.14], [0.19, 6.06, 40.14], [-6.12, 6.07, 40.14], [-4.02, 9.04, 40.14], [0.17, 3.85, 40.14], [0.21, 8.28, 40.14], [-2.3, 10.05, 40.14], [-5.74, 8.02, 40.14], [2.68, 6.53, 40.14], [-2.3, 5.6, 40.14], [-7.36, 6.53, 38.7], [-4.87, 5.6, 38.7], [-3.16, 8.02, 38.7], [-4.88, 10.06, 38.7], [-0.86, 9.04, 38.38], [1.24, 3.09, 38.38], [3.34, 6.07, 38.38], [-2.96, 6.06, 38.38], [1.43, 5.6, 38.07], [-1.06, 6.53, 38.07], [-2.78, 4.11, 38.07], [-1.05, 2.07, 38.07], [-3.92, 8.83, 36.62], [-6.09, 6.03, 36.74], [0.16, 6.15, 36.69], [-1.95, 3.15, 36.67], [-1.88, 9.76, 36.55], [-6.07, 8.24, 36.67], [-0.18, 4.08, 36.64], [0.64, 7.97, 36.69], [-3.61, 6.52, 36.58], [-4.34, 11.57, 36.6], [-1.01, 6.46, 35.19], [1.47, 5.57, 35.24], [-1.04, 2.05, 35.19], [-2.75, 4.11, 35.2], [1.13, 3.15, 35.05], [-0.93, 9.16, 34.55], [-2.81, 5.98, 34.6], [3.25, 6.12, 35.02], [-4.75, 5.56, 34.29], [-7.27, 6.67, 34.6], [-4.94, 9.94, 34.65], [-3.03, 7.97, 34.37], [-1.86, 3.03, 33.14], [0.25, 6.01, 33.25], [-6.23, 6.13, 33.23], [-4.08, 9.23, 33.23], [0.42, 3.69, 33.07], [0.33, 8.16, 33.13], [-2.42, 10.2, 33.1], [-5.33, 7.8, 32.78], [2.69, 6.42, 33.19], [-1.99, 5.39, 33.03], [-7.4, 6.66, 31.73], [-4.87, 10.17, 31.82], [1.69, 3.01, 31.43], [3.36, 6.31, 31.49], [1.37, 5.45, 30.92], [-1.32, 2.05, 31.18]], "relaxed_positions_A": [[-4.2, 6.12, 8.14], [-4.2, 8.83, 7.85], [-2.1, 8.98, 9.74], [-2.1, 5.88, 9.98], [-4.2, 6.14, 12.26], [-4.2, 8.86, 12.18], [-2.1, 8.92, 14.21], [-2.1, 5.94, 14.21], [-4.2, 5.94, 16.32], [-4.2, 8.92, 16.32], [-2.1, 8.92, 18.42], [-2.1, 5.94, 18.42], [-4.2, 5.94, 20.52], [-4.2, 8.92, 20.52], [-2.1, 8.92, 22.62], [-2.1, 5.94, 22.62], [-4.05, 5.74, 24.7], [-4.17, 8.92, 24.61], [-2.04, 8.71, 26.99], [-2.16, 5.92, 26.85], [-4.2, 5.67, 28.68], [-4.25, 8.85, 28.86], [0.0, 0.17, 8.14], [0.0, 2.89, 7.85], [2.11, 3.04, 9.74], [-6.3, 5.88, 9.98], [0.0, 0.19, 12.26], [-0.0, 2.92, 12.18], [-6.31, 8.92, 14.21], [-6.31, 5.94, 14.21], [0.0, 0.0, 16.32], [0.0, 2.97, 16.32], [2.1, 2.97, 18.42], [-6.31, 5.94, 18.42], [0.0, 0.0, 20.52], [0.0, 2.97, 20.52], [2.1, 2.97, 22.62], [-6.31, 5.94, 22.62], [-4.15, 11.67, 24.58], [-0.02, 2.97, 24.65], [-6.25, 8.79, 26.88], [-6.38, 5.92, 26.9], [-4.2, 11.54, 28.71], [0.12, 3.0, 28.7], [0.0, 6.12, 8.14], [0.0, 8.83, 7.85], [-2.1, 3.04, 9.74], [2.1, 5.88, 9.98], [0.0, 6.14, 12.26], [-0.0, 8.86, 12.18], [-2.1, 2.97, 14.21], [2.1, 5.94, 14.21], [0.0, 5.94, 16.32], [0.0, 8.92, 16.32], [-2.1, 2.97, 18.42], [2.1, 5.94, 18.42], [0.0, 5.94, 20.52], [0.0, 8.92, 20.52], [-2.1, 2.97, 22.62], [2.1, 5.94, 22.62], [0.02, 5.71, 24.59], [-4.21, 2.96, 24.71], [-2.19, 2.85, 27.02], [2.11, 5.95, 27.01], [0.4, 5.71, 29.37], [-4.23, 2.97, 28.96], [-4.81, 5.46, 52.57], [-3.05, 8.01, 52.59], [-0.61, 8.92, 52.24], [-3.11, 6.19, 52.25], [-1.02, 6.51, 52.06], [-2.7, 4.1, 52.07], [-3.91, 8.95, 50.62], [-5.99, 6.01, 50.61], [0.0, 6.11, 50.56], [-1.99, 3.27, 50.55], [-1.71, 9.65, 50.6], [-5.93, 8.17, 50.64], [-0.31, 4.22, 50.63], [0.79, 7.89, 50.8], [-3.56, 6.5, 50.54], [-4.09, 11.33, 50.74], [-0.99, 6.61, 49.12], [1.56, 5.55, 49.43], [-0.94, 1.99, 49.45], [-2.79, 4.05, 49.13], [1.17, 3.17, 49.24], [-0.91, 9.09, 48.7], [-3.01, 6.11, 48.7], [3.5, 5.98, 49.21], [-4.82, 5.58, 48.53], [-7.31, 6.48, 48.56], [-4.79, 10.05, 48.56], [-3.11, 7.99, 48.53], [-1.8, 2.97, 47.1], [0.41, 6.03, 47.13], [-6.12, 6.16, 47.1], [-4.01, 9.1, 47.1], [0.27, 3.8, 47.21], [0.29, 8.24, 47.08], [-2.24, 10.02, 47.1], [-5.62, 7.97, 47.06], [2.71, 6.54, 47.15], [-2.25, 5.56, 47.12], [-7.33, 6.53, 45.68], [-4.84, 5.59, 45.68], [-3.12, 8.01, 45.69], [-4.84, 10.05, 45.68], [-0.83, 9.03, 45.37], [1.27, 3.09, 45.37], [3.37, 6.06, 45.37], [-2.93, 6.06, 45.37], [1.47, 5.59, 45.05], [-1.02, 6.53, 45.05], [-2.74, 4.11, 45.05], [-1.02, 2.07, 45.05], [-3.98, 9.03, 43.61], [-6.08, 6.06, 43.61], [0.22, 6.06, 43.61], [-1.88, 3.09, 43.61], [-1.9, 9.79, 43.61], [-6.06, 8.27, 43.61], [-0.16, 4.1, 43.61], [0.6, 8.02, 43.61], [-3.59, 6.52, 43.61], [-4.37, 11.54, 43.61], [-1.02, 6.53, 42.17], [1.47, 5.59, 42.17], [-1.02, 2.07, 42.17], [-2.74, 4.11, 42.17], [1.27, 3.09, 41.85], [-0.83, 9.03, 41.85], [-2.93, 6.06, 41.85], [3.38, 6.06, 41.85], [-4.84, 5.59, 41.54], [-7.33, 6.53, 41.54], [-4.84, 10.05, 41.54], [-3.12, 8.01, 41.54], [-1.88, 3.08, 40.1], [0.22, 6.06, 40.1], [-6.08, 6.06, 40.1], [-3.98, 9.03, 40.1], [0.2, 3.84, 40.1], [0.24, 8.27, 40.1], [-2.26, 10.05, 40.09], [-5.7, 8.02, 40.1], [2.71, 6.52, 40.1], [-2.27, 5.59, 40.1], [-7.33, 6.53, 38.65], [-4.84, 5.59, 38.66], [-3.12, 8.01, 38.66], [-4.84, 10.05, 38.66], [-0.83, 9.03, 38.34], [1.27, 3.09, 38.34], [3.37, 6.06, 38.34], [-2.93, 6.06, 38.34], [1.47, 5.59, 38.02], [-1.02, 6.53, 38.03], [-2.74, 4.11, 38.02], [-1.02, 2.07, 38.02], [-3.88, 8.81, 36.55], [-6.03, 6.03, 36.65], [0.19, 6.13, 36.63], [-1.92, 3.13, 36.61], [-1.85, 9.76, 36.52], [-6.03, 8.24, 36.63], [-0.14, 4.07, 36.6], [0.68, 7.97, 36.65], [-3.58, 6.51, 36.56], [-4.33, 11.58, 36.57], [-0.99, 6.44, 35.16], [1.49, 5.57, 35.2], [-1.02, 2.06, 35.15], [-2.71, 4.11, 35.17], [1.18, 3.15, 34.99], [-0.89, 9.17, 34.52], [-2.8, 5.98, 34.54], [3.28, 6.11, 34.96], [-4.74, 5.57, 34.3], [-7.25, 6.66, 34.57], [-4.89, 9.95, 34.63], [-2.99, 7.97, 34.38], [-1.82, 3.03, 33.1], [0.29, 6.01, 33.18], [-6.24, 6.14, 33.18], [-4.04, 9.22, 33.2], [0.44, 3.71, 33.03], [0.37, 8.16, 33.13], [-2.37, 10.19, 33.09], [-5.33, 7.81, 32.8], [2.71, 6.41, 33.15], [-1.98, 5.39, 33.0], [-7.39, 6.66, 31.72], [-4.82, 10.16, 31.83], [1.74, 3.03, 31.37], [3.35, 6.31, 31.42], [1.46, 5.44, 30.88], [-1.3, 2.04, 31.17]], "largest_force_eV_per_A": 0.084}, "notes_on_the_results": {"warnings": ["Y₂Ti₂O₇'s bare levels, and so the dipole, are those of its partly filled plane, and may be far from a real surface's. So may the line-up, where the crystals hardly bond."]}, "run_times": ["structure search with the learned potential PET-MAD and D3 (198 atoms): 638 s on 16 vCPUs (AMD EPYC).", "r²SCAN+rVV10 potentials and edges of a bulk crystal in our DFT code, 2 runs (2 to 22 atoms): 3 to 8 s each on 16 vCPUs (AMD EPYC).", "HSE06 band edges of a bulk crystal in our DFT code (2 atoms): 5 s on 16 vCPUs (AMD EPYC).", "HSE06 band edges of a bulk crystal in our DFT code (22 atoms): 8 s on 60 vCPUs (AMD EPYC).", "r²SCAN+rVV10 relaxation of a slab in our DFT code, 3 runs (66 to 198 atoms): 80 to 1,691 s each on 16 vCPUs (AMD EPYC, Intel Xeon).", "r²SCAN+rVV10 single point of a slab in our DFT code, 3 runs (66 to 198 atoms): 61 to 619 s each on 16 vCPUs (Intel Xeon)."]}